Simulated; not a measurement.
{"model": "It's a periodic stack at 0 K, which starts as one domain with abrupt, coherent interfaces, though the search may move their outermost anions. One slab of the electrode joins the film's top to the next image's bottom, which shorts the capacitor. The cell's area is 45.3 Å², each plane has 4 of the film's cations, and the electrodes are strained onto it. The alloy is one ordered arrangement, with the same composition in every layer, so its gap can differ from a random alloy's. Unless a change is named, the film starts stoichiometric, with each face ending in a whole plane of O, one for each outermost cation. Its polar axis is at about 55° to its normal. Polarisation is counted from the cubic fluorite's, with every O kept between its two planes of cations.", "method": "Plane-wave PAW DFT in VASP 6.6.1 at 520 eV, with 4 irreducible k-points, Gaussian smearing of 0.15 eV and no spin. For each face the learned potential PET-MAD proposed structures, from a basin-hopping search of the registry and the outermost atoms' places, at one orientation of the electrode. Where it found several low ones, they were ranked by three DFT steps each, in a film of 4 cation planes whose middle was held as in the bulk. The whole stack's atoms and its third cell vector were then relaxed in r²SCAN+rVV10, with PET-MAD proposing the steps. Every other method is a single point on that structure. In that relaxed stack PET-MAD tried 2 anions to take. After three DFT steps its best starts had 0.00 eV (where the defect left its sort of site) and 0.69 eV (from the unrelaxed site) (where the defect left its sort of site) over the one that was relaxed in r²SCAN+rVV10, as a neutral cell. The defect repeats every 45 Å² (2.2×10¹⁴ cm⁻²), with its nearest image 7.1 Å away. A defect can trade electrons with the electrodes, and a charged one is then a sheet of charge, which can cost more than a dilute one would. The O goes to O₂ at 0 K, with no zero-point energy or correction of the molecule's binding. Where atoms took each other's sites, the defect is given where it ended. The emptied site is carried with the cation planes beside it. The bands' shifts are those of the electrostatic potential at the cations. A barrier is the distance from the Fermi level to the film's band edge, extrapolated to its outermost cations along the straight line of the electrostatic potential at its middle's atoms, whose slope is the field. In a polar (001) fluorite that line is fitted with a tail from each face, which falls to 31% a plane, so its field is the one that the middle would have without the faces' distortions. r²SCAN+rVV10's edges are those of a crystal that repeats the film's middle, on a Γ-centred mesh and without spin–orbit coupling. A layer's offset is null where it lacks a fifth or more of the bulk's anions.", "known_errors": "These energies have no measured values to be checked against. Faces of nearly the same energy can have very different barriers, and the search can miss a lower one. Between HfO₂, Hf₀.₅Zr₀.₅O₂ and ZrO₂ on one electrode, beyond the usual shift between those films, 30% of the barriers differed by over 0.25 eV (14% of their mean), and the worst by 2.5 eV, which can reverse the change on switching. So such a difference may come from the face that was found, and not from the film or electrode.", "numerical_checks": "The relaxation took 10 DFT points, and left a largest force of 0.012 eV/Å. A single point with spin ended with no moment over 0.05 µB.", "doubts": ["Some of these results are doubtful; see the notes after them."], "the_film's_bulk": {"lattice": "stress-free", "atoms_in_its_cell": 12, "that_cell's_r²SCAN+rVV10_edges_A": [5.245, 5.035, 5.057], "angles_deg": [90.0, 90.0, 90.0], "gaps_eV": {"r²SCAN+rVV10": 4.59, "PBEsol": 4.03, "LDA": 3.97, "RPBE": 4.14, "TASK": 5.33, "HSE06": 5.75}, "the_polar_phase's_r²SCAN+rVV10_polarisation_across_the_film_uC_per_cm2": 31.9, "its_PBEsol_optical_permittivity": 5.31}, "the_electrodes": {"crystal": "fcc Ir", "face": "Ir(111)", "r²SCAN+rVV10_bulk_a_b_c_A": [3.847, 3.847, 3.847], "principal_strains_to_fit_the_film_percent": [1.8, -0.8], "atomic_planes": 5, "atoms_in_its_first_plane": {"Ir": 7}}, "without_the_defect": {"outcome": "It stays polar, with 106% of the bulk's polarisation across its middle.", "r²SCAN+rVV10_barriers_at_the_bottom_and_top_eV": {"for_electrons": [2.14, 2.28], "for_holes": [2.43, 2.29]}, "r²SCAN+rVV10_upward_field_MV_per_cm": 1.0}, "r²SCAN+rVV10_surroundings": {"the_emptied_site": {"height_above_the_bottom_cation_plane_A": 15.36, "its_nearest_atoms_before_A": "Hf 2.10; Ir 2.16; Zr 2.24; Zr 2.25; O 2.52; O 2.75; O 2.75; O 2.83", "and_after_A": "Hf 2.12; Ir 2.22; O 2.23; Zr 2.32; Zr 2.40; Ir 2.63; O 2.71; Ir 2.75"}, "electrons_that_the_electrode's_own_atoms_gain_at_the_bottom_and_top_by_Bader": [-0.01, 0.89], "cation_planes_from_the_bottom": {"height_A": [0.0, 2.95, 5.9, 8.84, 11.79, 14.72], "cations'_offset_above_their_layer's_anions_A": [0.13, 0.18, 0.18, 0.18, 0.17, 0.32], "that_offset_in_the_bulk_A": [0.17, 0.17, 0.17, 0.17, 0.17, 0.17], "states_at_the_Fermi_level_per_eV_and_cation": [0.053, 0.0032, 0.00018, 0.00024, 0.0045, 0.084], "cations'_mean_Bader_charge_e": [2.6, 2.67, 2.67, 2.67, 2.67, 2.47], "that_offset_without_the_defect_A": [0.13, 0.18, 0.18, 0.18, 0.17, 0.24], "the_defect's_shift_of_the_bands_against_the_Fermi_level_eV": [-0.01, -0.01, -0.02, -0.03, -0.09, 0.01]}}, "r²SCAN+rVV10_structure": {"formula": "O47Hf12Zr12Ir35", "cell_A": [[-3.486, 6.227, 0.0], [-7.27, 0.0, 0.0], [-2.879, -1.171, 29.11]], "only_these_atoms_are_printed": "those within 4.5 Å of the defect", "the_emptied_site_x_y_z_A": [-6.5, 0.27, 15.36], "atoms_x_y_z_A": "O -5.19 1.32 11.53; Zr -7.02 2.22 11.77; Zr -8.35 5.40 11.84; Hf -4.86 5.50 11.98; O -1.57 1.39 12.66; O -10.16 5.41 12.81; O -3.99 2.91 13.28; O -7.66 6.16 13.78; O -6.61 1.95 13.91; O -4.98 5.63 14.15; O -8.57 3.64 14.22; Zr -3.24 4.28 14.60; Hf -6.79 4.47 14.68; Zr -1.15 1.44 14.78; Hf -4.85 1.50 14.81; O -2.98 2.12 15.34; O -5.08 3.52 15.38; Ir -7.14 5.46 17.28; Ir -5.70 0.99 17.30; Ir -0.97 0.14 17.33; Ir -7.69 2.81 17.35; Ir -9.72 4.62 17.35; Ir -3.01 1.91 17.39; Ir -5.09 3.70 17.40; Ir -10.22 6.07 19.59"}, "notes_on_the_results": {"doubts": ["The vacancy has moved from the sort of site that it was made on, which a neighbour filled, so its energy and surroundings are those of the site where it ended.", "At one face or both, the electrode's atoms moved by a median of up to 0.5 Å against the film, so the energy includes its sliding or rearranging."]}, "run_times": ["r²SCAN+rVV10 relaxation of the film's bulk crystal in VASP (12 atoms): 830 s on 32 vCPUs (AMD EPYC).", "r²SCAN+rVV10, PBEsol, LDA, RPBE, TASK band edges of the film's bulk crystal in VASP (12 atoms): 117 s on 32 vCPUs (AMD EPYC).", "HSE06 band edges of the film's bulk crystal in VASP (12 atoms): 3,415 s on 32 vCPUs (AMD EPYC).", "r²SCAN+rVV10 Berry phases and PBEsol optical permittivity of the film's bulk crystal in VASP (12 atoms): 938 s on 32 vCPUs (AMD EPYC).", "r²SCAN+rVV10 relaxation of an electrode's bulk crystal in VASP (4 atoms): 359 s on 16 vCPUs (AMD EPYC).", "r²SCAN+rVV10 relaxation and single points of a molecule in VASP (2 atoms): 313 s on 16 vCPUs (AMD EPYC).", "search for an interface's structure with the learned potential PET-MAD, 2 runs (71 atoms): 267 to 488 s each on 32 vCPUs (AMD EPYC, Intel Xeon).", "first relaxation of a capacitor with the learned potential PET-MAD, 5 runs (83 to 107 atoms): 11 to 18 s each on 8 vCPUs (AMD EPYC, Intel Xeon).", "r²SCAN+rVV10 relaxation of a capacitor in VASP, with steps from PET-MAD, 10 runs (83 to 107 atoms): 1,301 to 4,035 s each on 32 vCPUs (AMD EPYC, Intel Xeon).", "search for a defect's site with the learned potential PET-MAD (107 atoms): 149 s on 32 vCPUs (AMD EPYC).", "r²SCAN+rVV10 single point of a capacitor in VASP, with Bader charges by critic2, 2 runs (106 to 107 atoms): 871 to 960 s each on 32 vCPUs (AMD EPYC).", "PBEsol, LDA, RPBE single points of a capacitor in VASP, 2 runs (106 to 107 atoms): 667 to 789 s each on 32 vCPUs (AMD EPYC, Intel Xeon).", "PBEsol single point of a capacitor in VASP, 2 runs (106 to 107 atoms): 798 to 824 s each on 32 vCPUs (AMD EPYC).", "r²SCAN+rVV10 single point of a capacitor with spin in VASP, 2 runs (106 to 107 atoms): 1,402 to 1,804 s each on 32 vCPUs (AMD EPYC, Intel Xeon).", "TASK single point of a capacitor in VASP (107 atoms): 919 s on 32 vCPUs (AMD EPYC).", "r²SCAN+rVV10 band edges and Berry phase of a crystal that repeats the film's middle in VASP (12 atoms): 64 s on 32 vCPUs (Intel Xeon)."]}